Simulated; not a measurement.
{"material": "Ibam Na₃AgO₂(110) on F-43m CdS(110)", "family": "junctions of semiconductors and insulators", "design": {"substrate": "CdS F-43m", "film": "Na3AgO2", "fit": 1}, "method": "One abrupt interface between two stoichiometric slabs in vacuum, at 0 K, with the film strained to the substrate. Indices are on the axes of each space group's standard setting. Each crystal was relaxed beforehand in r²SCAN+rVV10 in VASP. The learned potential PET-MAD ranked its faces and endings, and with D3 chose the arrangement, and but for magnetic metals and some other magnets set the film's thinning and inner displacements and each slab's far face, which DFT holds as they are. r²SCAN+rVV10 in our DFT code (PAW, 480 eV, dipole correction) relaxed up to 6 Å on each side of the interface, and the same atoms of each slab alone, for up to three pairs of endings. The values are those of the pair with the highest work of separation less the cost of its two cuts, which is the potential's less what the bare slabs gain in DFT. Band edges are those of the unstrained bulk crystals in HSE06, plus any spin–orbit shift from r²SCAN in VASP, lined up by the atoms' potentials in each slab's middle, and followed to the interface along any field there.", "check_against_measurements": {"summary": "The valence offsets were compared with published measurements on 103 pairs, whatever face was measured, and the conduction offsets on 40, many of them derived from measured gaps. They were 0.91 and 0.93 eV off (root mean square). Half of the valence offsets were within 0.38 eV, but 19 missed by over 1 eV, and the worst by 3.9 eV. Sorted afterwards, those with a face that is said to be made neutral by a partly filled plane, or with a warning of a field, did no better than predicting no change, and those with a gap of over 6 eV were about 1.2 eV off. The work and the dipole are unchecked. About a fifth of the library was added after this comparison: most of its magnets, ordered alloys and semimetals, every crystal of over 24 atoms, and those with Pr, Nd or a noble gas.", "properties": {"valence offset": {"bar": "missed, with a mean error in a change of 0.92 eV, against a bar of 0.35 and 1.76 for predicting no change", "least_change_taken_as_resolved": "0.95 eV"}, "conduction offset": {"bar": "missed, with a mean error in a change of 0.70 eV, against a bar of 0.35 and 1.42 for predicting no change", "least_change_taken_as_resolved": "0.95 eV"}}}, "known_limit": "Our DFT code often warns that a k-mesh, which is shifted off Γ, lacks the crystal's symmetry. For 107 bulk crystals with that warning, the HSE06 gaps were within 0.1 eV of VASP's. Its effect on the slabs is untested.", "warnings": ["Nothing tests how far the two crystals would react in time, or whether this interface could be grown. Other faces, endings or oxygen contents can give very different values."], "caution": "Some of these results are doubtful; see the notes after them.", "substrate": {"formula": "CdS", "space_group": "F-43m", "lattice_lengths_A": [5.862, 5.862, 5.862], "face": "(110)", "cells_in_the_ending": 1, "outer_planes_before_relaxing": "CdS, CdS at 2.1 Å", "on_the_relaxed_bare_face": "each element's outermost atom lies at a depth of 0.0 Å for S and 0.7 Å for Cd", "hse06_gap_eV": 2.11, "r2scan_rvv10_gap_without_spin_orbit_coupling_eV": 1.5, "spin_orbit_coupling_included": true, "bare_ionisation_energy_eV": 6.7, "bare_electron_affinity_eV": 4.59}, "film": {"formula": "Na3AgO2", "space_group": "Ibam", "lattice_lengths_A": [5.398, 10.775, 5.832], "face": "(110)", "cells_in_the_ending": 1, "outer_planes_before_relaxing": "Na, O at 0.4 Å, Na₂ at 1.3 Å, O at 1.7 Å (the cut goes through a plane of Na₂, and leaves it partly filled, with Na)", "on_the_relaxed_bare_face": "each element's outermost atom lies at a depth of 0.0 Å for Na, 0.4 Å for O and 2.3 Å for Ag", "note": "The lattice lengths are the unstrained crystal's, and the bare levels the strained film's.", "hse06_gap_eV": 2.29, "r2scan_rvv10_gap_without_spin_orbit_coupling_eV": 1.51, "spin_orbit_coupling_included": true, "bare_ionisation_energy_eV": 3.21, "bare_electron_affinity_eV": 0.92}, "fit": "2 cells of Na₃AgO₂(110) on 3 of CdS(110), with [001] along [001], in 72.9 Å² and 186 atoms; the film is strained by +3.2% and +0.5% in the plane and −1.1% along its normal", "values": {"valence_offset_eV": 1.03, "conduction_offset_eV": 1.21, "work_of_separation_J_per_m2": 0.94, "shortest_distance_across_A": 2.12, "interface_dipole_eV": -2.46, "alignment": "staggered (type II), with the lower conduction edge in CdS and the higher valence edge in Na₃AgO₂"}, "standard_errors": {}, "definitions": {"valence_offset_eV": "The film's valence edge less the substrate's.", "conduction_offset_eV": "The film's conduction edge less the substrate's.", "work_of_separation_J_per_m2": "The energy to part the interface into two relaxed slabs, with the film still strained.", "shortest_distance_across_A": "The shortest distance between an atom of the substrate and one of the film.", "interface_dipole_eV": "How far joining raises the film's levels against the substrate's, from where a common vacuum level puts them."}, "search": ["the learned potential PET-MAD, with D3's dispersion, relaxed 32 placings, and has a work of separation of 1.01 J/m² for this one", "CdS ends, before relaxing and in one cell of its face, in CdS, CdS at 2.1 Å", "Na₃AgO₂ ends, before relaxing and in one cell of its face, in Na, O at 0.4 Å, Na₂ at 1.3 Å, O at 1.7 Å (the cut goes through a plane of Na₂, and leaves it partly filled, with Na)"], "other_endings": [], "bonding": "shortest distance across 2.12 Å (O–Cd, the film's atom first); contacts within 1.17 times their covalent radii and 0.7 Å of both atoms' shortest: O–Cd 4.1 per nm² at 2.12–2.25 Å, Na–S 11.0 per nm² at 2.70–3.14 Å, Na–Cd 4.1 per nm² at 2.92–3.46 Å", "structure": {"cell_A": [[0.0, 5.862, 0.0], [-12.435, 0.0, 0.0], [0.0, 0.0, 60.48]], "symbols": "Cd S Cd S Cd S Cd S Cd S Cd S Cd S Cd S Cd S Cd S Cd S Cd S Cd S Cd S Cd S Cd S Cd S Cd S Cd S Cd S Cd S Cd S Cd S Cd S Cd S Cd S Cd S Cd S Cd S Cd S Cd S Cd S Cd S Na O Na Na O Ag Ag O Na Na O Na Na O Na Na O Ag Ag O Na Na O Na Na O Na Na O Ag Ag O Na Na O Na Na O Na Na O Ag Ag O Na Na O Na Na O Na Na O Ag Ag O Na Na O Na Na O Na Na O Ag Ag O Na Na O Na Na O Na Na O Ag Ag O Na Na O Na Na O Na Na O Ag Ag O Na Na O Na Na O Na Na O Ag Ag O Na Na O Na Na O Na Na O Ag Ag O Na Na O Na", "substrate_atoms": 66, "positions_from_the_learned_potential_A": [[-8.28, 0.44, 8.12], [-6.21, 1.59, 7.47], [-6.21, 2.96, 9.57], [-8.28, 4.42, 9.74], [-8.29, 0.05, 11.8], [-6.21, 1.51, 11.71], [-6.22, 2.93, 13.81], [-8.29, 4.4, 13.81], [-8.29, 0.0, 15.88], [-6.22, 1.47, 15.88], [-6.22, 2.93, 17.96], [-8.29, 4.4, 17.96], [-8.29, 0.0, 20.03], [-6.22, 1.47, 20.03], [-6.22, 2.93, 22.1], [-8.29, 4.4, 22.1], [-8.31, 5.83, 24.18], [-6.26, 1.44, 24.13], [-6.19, 2.77, 26.26], [-8.25, 4.38, 26.28], [-8.54, 0.32, 28.09], [-6.15, 1.18, 28.24], [-4.14, 0.44, 8.12], [-2.06, 1.59, 7.47], [-2.07, 2.96, 9.57], [-4.14, 4.42, 9.74], [-4.14, 0.05, 11.8], [-2.07, 1.51, 11.71], [-2.07, 2.93, 13.81], [-4.15, 4.4, 13.81], [-4.15, 0.0, 15.88], [-2.07, 1.47, 15.88], [-2.07, 2.93, 17.96], [-4.15, 4.4, 17.96], [-4.15, 0.0, 20.03], [-2.07, 1.47, 20.03], [-2.07, 2.93, 22.1], [-4.15, 4.4, 22.1], [-4.18, 0.03, 24.12], [-2.06, 1.43, 24.13], [-2.06, 2.86, 26.18], [-4.17, 4.26, 26.05], [-3.95, 5.58, 28.12], [-2.25, 1.55, 28.34], [-12.43, 0.44, 8.12], [-10.36, 1.59, 7.47], [-10.36, 2.96, 9.57], [-12.43, 4.42, 9.74], [-12.43, 0.05, 11.8], [-10.36, 1.51, 11.71], [-10.36, 2.93, 13.81], [0.0, 4.4, 13.81], [0.0, 0.0, 15.88], [-10.36, 1.47, 15.88], [-10.36, 2.93, 17.96], [0.0, 4.4, 17.96], [0.0, 0.0, 20.03], [-10.36, 1.47, 20.03], [-10.36, 2.93, 22.1], [0.0, 4.4, 22.1], [-0.01, 5.82, 24.21], [-10.39, 1.46, 24.2], [-10.47, 3.15, 26.07], [-0.11, 4.58, 26.47], [-12.42, 0.53, 28.44], [-10.42, 2.02, 28.32], [-0.68, 1.45, 53.01], [-5.3, 5.79, 52.52], [-3.85, 1.49, 51.86], [-3.51, 4.64, 51.91], [-1.87, 0.33, 51.36], [-6.07, 3.1, 50.72], [-6.09, 0.15, 50.66], [-4.03, 3.12, 50.16], [-2.26, 1.73, 49.56], [-2.24, 4.64, 49.57], [-6.79, 0.25, 48.71], [-4.84, 4.62, 48.34], [-4.85, 1.68, 48.33], [-2.94, 0.23, 47.91], [-1.22, 1.7, 47.08], [-1.22, 4.64, 47.09], [-5.61, 3.16, 46.6], [-3.61, 3.17, 45.95], [-3.6, 0.24, 45.94], [-1.6, 3.18, 45.28], [-5.99, 4.65, 44.8], [-5.99, 1.7, 44.8], [-4.27, 0.24, 43.97], [-2.36, 4.64, 43.56], [-2.36, 1.71, 43.56], [-6.66, 3.17, 43.14], [-4.94, 4.63, 42.31], [-4.94, 1.71, 42.31], [-3.12, 3.16, 41.83], [-1.11, 3.17, 41.17], [-1.11, 0.24, 41.17], [-5.32, 0.25, 40.51], [-3.5, 4.65, 40.03], [-3.5, 1.7, 40.03], [-1.78, 0.24, 39.2], [-6.08, 1.71, 38.78], [-6.08, 4.64, 38.78], [-4.16, 3.17, 38.36], [-2.44, 4.63, 37.54], [-2.45, 1.71, 37.54], [-6.84, 0.23, 37.06], [-4.83, 0.24, 36.4], [-4.83, 3.17, 36.4], [-2.83, 0.25, 35.74], [-7.22, 1.72, 35.25], [-7.22, 4.63, 35.25], [-5.48, 3.2, 34.47], [-3.58, 1.79, 33.97], [-3.55, 4.76, 34.01], [-1.71, 3.18, 33.51], [-6.13, 1.79, 32.75], [-6.04, 4.71, 32.95], [-4.36, 0.46, 32.28], [-2.43, 0.42, 31.21], [-2.62, 3.54, 31.65], [-6.65, 3.36, 31.22], [-4.8, 2.41, 30.2], [-5.47, 5.24, 30.57], [-3.56, 4.28, 29.86], [-7.81, 3.41, 29.22], [-6.9, 4.38, 53.01], [-11.51, 2.86, 52.52], [-10.07, 4.42, 51.86], [-9.73, 1.7, 51.91], [-8.09, 3.26, 51.36], [-12.29, 0.17, 50.72], [-12.31, 3.09, 50.66], [-10.25, 0.19, 50.16], [-8.48, 4.66, 49.56], [-8.45, 1.71, 49.57], [-0.57, 3.18, 48.71], [-11.06, 1.69, 48.34], [-11.07, 4.61, 48.33], [-9.16, 3.16, 47.91], [-7.43, 4.63, 47.08], [-7.43, 1.71, 47.09], [-11.83, 0.23, 46.6], [-9.82, 0.24, 45.95], [-9.82, 3.17, 45.94], [-7.82, 0.25, 45.28], [-12.21, 1.72, 44.8], [-12.21, 4.63, 44.8], [-10.49, 3.17, 43.97], [-8.57, 1.71, 43.56], [-8.57, 4.64, 43.56], [-0.44, 0.24, 43.14], [-11.16, 1.7, 42.31], [-11.16, 4.64, 42.31], [-9.34, 0.23, 41.83], [-7.33, 0.24, 41.17], [-7.32, 3.17, 41.17], [-11.54, 3.18, 40.51], [-9.72, 1.72, 40.03], [-9.71, 4.63, 40.03], [-8.0, 3.17, 39.2], [-12.3, 4.64, 38.78], [-12.3, 1.71, 38.78], [-10.38, 0.24, 38.36], [-8.66, 1.7, 37.54], [-8.66, 4.64, 37.54], [-0.62, 3.16, 37.06], [-11.05, 3.17, 36.4], [-11.05, 0.24, 36.4], [-9.05, 3.18, 35.74], [-1.0, 4.65, 35.25], [-1.0, 1.7, 35.25], [-11.75, 0.18, 34.41], [-9.84, 4.56, 34.01], [-9.85, 1.61, 34.04], [-7.83, 0.26, 33.69], [-12.39, 4.51, 32.63], [-0.14, 1.65, 32.67], [-10.67, 2.89, 32.27], [-8.61, 3.0, 31.82], [-8.36, 5.81, 31.73], [-0.21, 5.63, 30.56], [-10.89, 4.02, 30.23], [-10.65, 1.02, 30.77], [-9.11, 5.25, 29.91], [-1.46, 4.02, 29.17]], "relaxed_positions_A": [[-8.28, 0.44, 8.12], [-6.21, 1.59, 7.47], [-6.21, 2.96, 9.57], [-8.28, 4.42, 9.74], [-8.29, 0.05, 11.8], [-6.21, 1.51, 11.71], [-6.22, 2.93, 13.81], [-8.29, 4.4, 13.81], [-8.29, 0.0, 15.88], [-6.22, 1.47, 15.88], [-6.22, 2.93, 17.96], [-8.29, 4.4, 17.96], [-8.29, 0.0, 20.03], [-6.22, 1.47, 20.03], [-6.22, 2.93, 22.1], [-8.29, 4.4, 22.1], [-8.31, 5.84, 24.19], [-6.26, 1.44, 24.13], [-6.2, 2.78, 26.27], [-8.26, 4.38, 26.27], [-8.53, 0.31, 28.12], [-6.15, 1.19, 28.24], [-4.14, 0.44, 8.12], [-2.06, 1.59, 7.47], [-2.07, 2.96, 9.57], [-4.14, 4.42, 9.74], [-4.14, 0.05, 11.8], [-2.07, 1.51, 11.71], [-2.07, 2.93, 13.81], [-4.15, 4.4, 13.81], [-4.15, 0.0, 15.88], [-2.07, 1.47, 15.88], [-2.07, 2.93, 17.96], [-4.15, 4.4, 17.96], [-4.15, 0.0, 20.03], [-2.07, 1.47, 20.03], [-2.07, 2.93, 22.1], [-4.15, 4.4, 22.1], [-4.18, 0.03, 24.13], [-2.06, 1.43, 24.12], [-2.06, 2.86, 26.16], [-4.17, 4.26, 26.05], [-3.94, 5.56, 28.15], [-2.25, 1.56, 28.31], [-12.43, 0.44, 8.12], [-10.36, 1.59, 7.47], [-10.36, 2.96, 9.57], [-12.43, 4.42, 9.74], [-12.43, 0.05, 11.8], [-10.36, 1.51, 11.71], [-10.36, 2.93, 13.81], [0.0, 4.4, 13.81], [0.0, 0.0, 15.88], [-10.36, 1.47, 15.88], [-10.36, 2.93, 17.96], [0.0, 4.4, 17.96], [0.0, 0.0, 20.03], [-10.36, 1.47, 20.03], [-10.36, 2.93, 22.1], [0.0, 4.4, 22.1], [-0.01, 5.82, 24.22], [-10.39, 1.47, 24.19], [-10.47, 3.15, 26.08], [-0.11, 4.57, 26.45], [-12.43, 0.53, 28.45], [-10.41, 2.02, 28.32], [-0.67, 1.45, 53.07], [-5.29, 5.78, 52.58], [-3.84, 1.48, 51.92], [-3.5, 4.63, 51.97], [-1.87, 0.32, 51.42], [-6.06, 3.09, 50.78], [-6.08, 0.15, 50.72], [-4.02, 3.11, 50.22], [-2.25, 1.73, 49.62], [-2.23, 4.64, 49.63], [-6.78, 0.25, 48.76], [-4.83, 4.61, 48.39], [-4.84, 1.67, 48.38], [-2.93, 0.22, 47.96], [-1.21, 1.69, 47.14], [-1.21, 4.64, 47.14], [-5.6, 3.16, 46.66], [-3.6, 3.17, 46.0], [-3.59, 0.23, 46.0], [-1.59, 3.17, 45.34], [-5.98, 4.64, 44.86], [-5.98, 1.69, 44.86], [-4.26, 0.23, 44.03], [-2.35, 4.63, 43.61], [-2.35, 1.7, 43.61], [-6.65, 3.17, 43.19], [-4.93, 4.62, 42.37], [-4.93, 1.71, 42.37], [-3.11, 3.16, 41.89], [-1.1, 3.17, 41.23], [-1.1, 0.23, 41.22], [-5.31, 0.24, 40.57], [-3.49, 4.64, 40.08], [-3.49, 1.69, 40.08], [-1.77, 0.23, 39.26], [-6.07, 1.7, 38.84], [-6.07, 4.63, 38.84], [-4.15, 3.17, 38.42], [-2.44, 4.62, 37.59], [-2.44, 1.71, 37.6], [-6.83, 0.23, 37.11], [-4.83, 0.23, 36.46], [-4.82, 3.17, 36.45], [-2.82, 0.24, 35.79], [-7.21, 1.71, 35.31], [-7.21, 4.62, 35.31], [-5.46, 3.19, 34.51], [-3.57, 1.77, 34.02], [-3.54, 4.76, 34.06], [-1.71, 3.18, 33.55], [-6.12, 1.78, 32.8], [-6.03, 4.7, 32.99], [-4.32, 0.46, 32.28], [-2.41, 0.4, 31.23], [-2.63, 3.52, 31.69], [-6.63, 3.35, 31.26], [-4.79, 2.39, 30.25], [-5.46, 5.22, 30.6], [-3.57, 4.26, 29.87], [-7.8, 3.4, 29.27], [-6.89, 4.38, 53.07], [-11.5, 2.85, 52.58], [-10.06, 4.41, 51.92], [-9.72, 1.7, 51.97], [-8.08, 3.26, 51.42], [-12.28, 0.16, 50.78], [-12.3, 3.08, 50.72], [-10.24, 0.18, 50.22], [-8.47, 4.66, 49.62], [-8.44, 1.71, 49.63], [-0.56, 3.18, 48.76], [-11.05, 1.68, 48.39], [-11.06, 4.6, 48.38], [-9.15, 3.15, 47.96], [-7.42, 4.62, 47.14], [-7.43, 1.71, 47.14], [-11.82, 0.23, 46.66], [-9.81, 0.23, 46.0], [-9.81, 3.17, 46.0], [-7.81, 0.24, 45.34], [-12.2, 1.71, 44.86], [-12.2, 4.62, 44.86], [-10.48, 3.16, 44.03], [-8.56, 1.7, 43.61], [-8.57, 4.63, 43.61], [-0.43, 0.24, 43.19], [-11.15, 1.69, 42.37], [-11.15, 4.64, 42.37], [-9.33, 0.23, 41.89], [-7.32, 0.23, 41.23], [-7.31, 3.17, 41.22], [-11.53, 3.17, 40.57], [-9.71, 1.71, 40.08], [-9.71, 4.62, 40.08], [-7.99, 3.16, 39.26], [-12.29, 4.63, 38.84], [-12.29, 1.7, 38.84], [-10.37, 0.24, 38.42], [-8.65, 1.69, 37.59], [-8.65, 4.64, 37.6], [-0.61, 3.16, 37.11], [-11.04, 3.17, 36.46], [-11.04, 0.23, 36.45], [-9.04, 3.17, 35.79], [-0.99, 4.64, 35.31], [-0.99, 1.69, 35.31], [-11.74, 0.18, 34.45], [-9.84, 4.56, 34.06], [-9.84, 1.6, 34.09], [-7.82, 0.25, 33.72], [-12.39, 4.53, 32.66], [-0.14, 1.65, 32.72], [-10.68, 2.88, 32.3], [-8.61, 2.99, 31.86], [-8.34, 5.81, 31.76], [-0.22, 5.63, 30.55], [-10.89, 4.02, 30.27], [-10.64, 1.01, 30.81], [-9.1, 5.23, 29.94], [-1.45, 3.99, 29.23]], "largest_force_eV_per_A": 0.017}, "notes_on_the_results": {"warnings": ["Na₃AgO₂'s bare levels, and so the dipole, are those of its partly filled plane, and may be far from a real surface's. So may the line-up, where the crystals hardly bond.", "The joined cell has rearranged, moving an atom of Na in Na₃AgO₂ by 1.8 Å, and another search could end elsewhere."]}, "run_times": ["structure search with the learned potential PET-MAD and D3 (186 atoms): 573 s on 16 vCPUs (AMD EPYC).", "r²SCAN+rVV10 potentials and edges of a bulk crystal in our DFT code, 2 runs (2 to 12 atoms): 8 to 13 s each on 16 vCPUs (AMD EPYC, Intel Xeon).", "HSE06 band edges of a bulk crystal in our DFT code, 2 runs (2 to 12 atoms): 7 to 28 s each on 16 vCPUs (Intel Xeon).", "r²SCAN+rVV10 relaxation of a slab in our DFT code, 3 runs (66 to 186 atoms): 43 to 1,174 s each on 16 vCPUs (AMD EPYC).", "r²SCAN+rVV10 single point of a slab in our DFT code, 3 runs (66 to 186 atoms): 35 to 381 s each on 16 vCPUs (AMD EPYC)."]}